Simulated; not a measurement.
{"series": "Ordered monolayers: R = butyl; hydroxylated rutile SnO₂(110), with 4.7 terminal OH and 4.7 bridging OH per nm²; 3.11 molecules per nm²", "what_changes": "the head", "about": "These values are gathered from the members' own records, and the series may have further members that aren't given here. A pair of members is compared in the methods that have both. The methods disagree on it if two put it in opposite orders, each by more than any stated margin, and it's otherwise too close to tell if one is within that margin. Signs are counted likewise. A percentage is null where the mean size is within the margin. Agreement between methods doesn't show that they're right.", "quantities": [{"quantity": "the energy of the equation, per molecule, in eV", "methods_and_checks": ["Plane-wave PAW DFT in VASP 6.6.1, at 0 K with no vibrations. rev-vdW-DF2 relaxed the structures, and r²SCAN+rVV10, optB88-vdW and BEEF-vdW are single points on those. These calculations missed our marks against measured monolayers, as their changes of work function are off by 69 to 87%, mostly too negative, and their energies are unchecked. A second, harder search of 55 random layers found a packing over 0.1 eV lower for 3 of them, by up to 0.3 eV (16%). It moved their changes of work function, which depend strongly on the packing, by about 0.14 eV (12%) on average, and by up to 1.6 eV."], "members": [{"member": "O–H* + R–Si(OH)₃ → O–Si(OH)₂R* + H₂O", "rev-vdW-DF2": -0.75, "r²SCAN+rVV10": -0.82, "optB88-vdW": -0.97, "BEEF-vdW": -0.4}, {"member": "O–H* + R–SiMe₂(NMe₂) → O–SiMe₂R* + HNMe₂", "note": "This layer is overcrowded: in rev-vdW-DF2 that of 2.33 per nm², at -0.91 eV a molecule, is lower even per area.", "rev-vdW-DF2": -0.53, "r²SCAN+rVV10": -0.66, "optB88-vdW": -0.79, "BEEF-vdW": -0.28}], "agreement": {"margin": 0.1, "all methods": {"on_each_member's_sign": {"agree": 2, "disagree": 0}, "on_each_pair's_order": {"agree": 1, "disagree": 0}}, "r²SCAN+rVV10 against rev-vdW-DF2": {"on_each_member's_sign": {"agree": 2, "disagree": 0}, "on_each_pair's_order": {"agree": 1, "disagree": 0}, "mean_difference": -0.1, "mean_absolute_difference_as_percent_of_the_mean_size": 15.6, "mean_absolute_difference_in_changes_between_members_as_percent_of_their_mean_size": 27.3}, "optB88-vdW against rev-vdW-DF2": {"on_each_member's_sign": {"agree": 2, "disagree": 0}, "on_each_pair's_order": {"agree": 1, "disagree": 0}, "mean_difference": -0.24, "mean_absolute_difference_as_percent_of_the_mean_size": 37.5, "mean_absolute_difference_in_changes_between_members_as_percent_of_their_mean_size": 18.2}, "BEEF-vdW against rev-vdW-DF2": {"on_each_member's_sign": {"agree": 2, "disagree": 0}, "on_each_pair's_order": {"agree": 1, "disagree": 0}, "mean_difference": 0.3, "mean_absolute_difference_as_percent_of_the_mean_size": 46.9, "mean_absolute_difference_in_changes_between_members_as_percent_of_their_mean_size": 45.5}}}, {"quantity": "the change of work function, in eV", "methods_and_checks": ["Plane-wave PAW DFT in VASP 6.6.1, at 0 K with no vibrations. rev-vdW-DF2 relaxed the structures, and r²SCAN+rVV10, optB88-vdW and BEEF-vdW are single points on those. These calculations missed our marks against measured monolayers, as their changes of work function are off by 69 to 87%, mostly too negative, and their energies are unchecked. A second, harder search of 55 random layers found a packing over 0.1 eV lower for 3 of them, by up to 0.3 eV (16%). It moved their changes of work function, which depend strongly on the packing, by about 0.14 eV (12%) on average, and by up to 1.6 eV."], "members": [{"member": "O–H* + R–Si(OH)₃ → O–Si(OH)₂R* + H₂O", "rev-vdW-DF2": 0.19, "r²SCAN+rVV10": 0.24, "optB88-vdW": 0.2, "BEEF-vdW": 0.21}, {"member": "O–H* + R–SiMe₂(NMe₂) → O–SiMe₂R* + HNMe₂", "note": "This layer is overcrowded: in rev-vdW-DF2 that of 2.33 per nm², at -0.91 eV a molecule, is lower even per area.", "rev-vdW-DF2": -0.42, "r²SCAN+rVV10": -0.38, "optB88-vdW": -0.41, "BEEF-vdW": -0.4}], "agreement": {"margin": 0.3, "all methods": {"on_each_member's_sign": {"agree": 1, "disagree": 0, "too_close_to_tell": 1}, "on_each_pair's_order": {"agree": 1, "disagree": 0}}, "r²SCAN+rVV10 against rev-vdW-DF2": {"on_each_member's_sign": {"agree": 1, "disagree": 0, "too_close_to_tell": 1}, "on_each_pair's_order": {"agree": 1, "disagree": 0}, "mean_difference": 0.045, "mean_absolute_difference_as_percent_of_the_mean_size": 14.8, "mean_absolute_difference_in_changes_between_members_as_percent_of_their_mean_size": 1.6}, "optB88-vdW against rev-vdW-DF2": {"on_each_member's_sign": {"agree": 1, "disagree": 0, "too_close_to_tell": 1}, "on_each_pair's_order": {"agree": 1, "disagree": 0}, "mean_difference": 0.01, "mean_absolute_difference_as_percent_of_the_mean_size": 3.3, "mean_absolute_difference_in_changes_between_members_as_percent_of_their_mean_size": 0.0}, "BEEF-vdW against rev-vdW-DF2": {"on_each_member's_sign": {"agree": 1, "disagree": 0, "too_close_to_tell": 1}, "on_each_pair's_order": {"agree": 1, "disagree": 0}, "mean_difference": 0.02, "mean_absolute_difference_as_percent_of_the_mean_size": 6.6, "mean_absolute_difference_in_changes_between_members_as_percent_of_their_mean_size": 0.0}}}]}